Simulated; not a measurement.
{"material": "Fd-3m Si(111) on Pnma SrCaGe(100)", "family": "junctions of semiconductors and insulators", "design": {"substrate": "SrCaGe", "film": "Si", "fit": 1}, "method": "One abrupt interface between two stoichiometric slabs in vacuum, at 0 K, with the film strained to the substrate. Indices are on the axes of each space group's standard setting. Each crystal was relaxed beforehand in r²SCAN+rVV10 in VASP. The learned potential PET-MAD ranked its faces and endings, and with D3 chose the arrangement, and but for magnetic metals and some other magnets set the film's thinning and inner displacements and each slab's far face, which DFT holds as they are. r²SCAN+rVV10 in our DFT code (PAW, 480 eV, dipole correction) relaxed up to 6 Å on each side of the interface, and the same atoms of each slab alone, for up to three pairs of endings. The values are those of the pair with the highest work of separation less the cost of its two cuts, which is the potential's. A bare slab of diamond, Si, Ge or SiC is then run again, as a single point, from parallel and opposed spins on its atoms that lack a fourth neighbour. If that lowers it by over 0.02 J/m², the joined cell is run from the same start. A cell that spin lowers by over 0.005 J/m², and leaves with a force of over 0.3 eV/Å, is relaxed again with it, and each cell's lowest state counts. That is done for the first pair of endings, and for any other that trails it by less than the first's bare slabs gain plus 0.15 J/m², and their ranking then counts each joined cell's gain too. Band edges are those of the unstrained bulk crystals in HSE06, plus any spin–orbit shift, lined up by the atoms' potentials in each slab's middle, and followed to the interface along any field there. The spin–orbit shifts of SrCaGe are from r²SCAN in VASP.", "check_against_measurements": {"summary": "The valence offsets were compared with published measurements on 103 pairs, whatever face was measured, and the conduction offsets on 40, many of them derived from measured gaps. They were 0.91 and 0.93 eV off (root mean square). Half of the valence offsets were within 0.38 eV, but 19 missed by over 1 eV, and the worst by 3.9 eV. Sorted afterwards, those with a face that is said to be made neutral by a partly filled plane, or with a warning of a field, did no better than predicting no change, and those with a gap of over 6 eV were about 1.2 eV off. The work and the dipole are unchecked. About a fifth of the library was added after this comparison: most of its magnets, ordered alloys and semimetals, every crystal of over 24 atoms, and those with Pr, Nd or a noble gas.", "properties": {"valence offset": {"bar": "missed, with a mean error in a change of 0.92 eV, against a bar of 0.35 and 1.76 for predicting no change", "least_change_taken_as_resolved": "0.95 eV"}, "conduction offset": {"bar": "missed, with a mean error in a change of 0.70 eV, against a bar of 0.35 and 1.42 for predicting no change", "least_change_taken_as_resolved": "0.95 eV"}}}, "known_limit": "Our DFT code often warns that a k-mesh, which is shifted off Γ, lacks the crystal's symmetry. For 107 bulk crystals with that warning, the HSE06 gaps were within 0.1 eV of VASP's. Its effect on the slabs is untested.", "warnings": ["Nothing tests how far the two crystals would react in time, or whether this interface could be grown. Other faces, endings or oxygen contents can give very different values."], "caution": "Some of these results are doubtful; see the notes after them.", "substrate": {"formula": "SrCaGe", "space_group": "Pnma", "lattice_lengths_A": [8.089, 4.923, 9.116], "face": "(100)", "cells_in_the_ending": 1, "outer_planes_before_relaxing": "Sr, Ca at 1.0 Å, Ge₂ at 1.8 Å, Ca at 2.7 Å", "on_the_relaxed_bare_face": "each element's outermost atom lies at a depth of 0.0 Å for Sr, 0.6 Å for Ca and 1.3 Å for Ge", "hse06_gap_eV": 0.84, "r2scan_rvv10_gap_without_spin_orbit_coupling_eV": 0.73, "spin_orbit_coupling_included": true, "bare_ionisation_energy_eV": 2.43, "bare_electron_affinity_eV": 1.59}, "film": {"formula": "Si", "space_group": "Fd-3m", "lattice_lengths_A": [5.431, 5.431, 5.431], "face": "(111)", "cells_in_the_ending": 1, "outer_planes_before_relaxing": "Si, Si at 0.8 Å", "note": "The lattice lengths are the unstrained crystal's, and the bare levels the strained film's.", "hse06_gap_eV": 1.12, "r2scan_rvv10_gap_without_spin_orbit_coupling_eV": 0.72, "spin_orbit_coupling_included": false, "bare_ionisation_energy_eV": 5.17, "bare_electron_affinity_eV": 4.05}, "fit": "7 cells of Si(111) on 2 of SrCaGe(100), with [12-3] along [010], in 89.7 Å² and 191 atoms; the film is strained by +3.6% and −3.1% in the plane and +0.0% along its normal", "values": {"valence_offset_eV": -0.2, "conduction_offset_eV": 0.07, "work_of_separation_J_per_m2": 1.42, "shortest_distance_across_A": 2.65, "interface_dipole_eV": 2.54, "alignment": "between types I and II, as the two conduction edges are nearly level"}, "standard_errors": {}, "definitions": {"valence_offset_eV": "The film's valence edge less the substrate's.", "conduction_offset_eV": "The film's conduction edge less the substrate's.", "work_of_separation_J_per_m2": "The energy to part the interface into two relaxed slabs, with the film still strained.", "shortest_distance_across_A": "The shortest distance between an atom of the substrate and one of the film.", "interface_dipole_eV": "How far joining raises the film's levels against the substrate's, from where a common vacuum level puts them."}, "search": ["the learned potential PET-MAD, with D3's dispersion, relaxed 32 placings, and has a work of separation of 1.57 J/m² for this one", "SrCaGe ends, before relaxing and in one cell of its face, in Sr, Ca at 1.0 Å, Ge₂ at 1.8 Å, Ca at 2.7 Å", "Si ends, before relaxing and in one cell of its face, in Si, Si at 0.8 Å", "the far face of Si, away from the interface, is capped with hydrogen, which the count of atoms includes"], "other_endings": [], "bonding": "shortest distance across 2.65 Å (Si–Ge, the film's atom first); contacts within 1.17 times their covalent radii and 0.7 Å of both atoms' shortest: Si–Ge 1.1 per nm² at 2.65 Å, Si–Ca 8.9 per nm² at 2.88–3.35 Å, Si–Sr 6.7 per nm² at 3.05–3.44 Å", "structure": {"cell_A": [[-9.845, 0.0, 0.0], [-4.923, -9.116, 0.0], [0.0, 0.0, 64.0]], "symbols": "Sr Ca Ge Ge Ca Sr Sr Ca Ge Ge Ca Sr Sr Ca Ge Ge Ca Sr Sr Ca Ge Ge Ca Sr Sr Ca Ge Ge Ca Sr Sr Ca Ge Ge Ca Sr Sr Ca Ge Ge Ca Sr Sr Ca Ge Ge Ca Sr Sr Ca Ge Ge Ca Sr Sr Ca Ge Ge Ca Sr Sr Ca Ge Ge Ca Sr Sr Ca Ge Ge Ca Sr Si Si Si Si Si Si Si Si Si Si Si Si Si Si Si Si H Si Si Si Si Si Si Si Si Si Si Si Si Si Si Si Si H Si Si Si Si Si Si Si Si Si Si Si Si Si Si Si Si H Si Si Si Si Si Si Si Si Si Si Si Si Si Si Si Si H Si Si Si Si Si Si Si Si Si Si Si Si Si Si Si Si H Si Si Si Si Si Si Si Si Si Si Si Si Si Si Si Si H Si Si Si Si Si Si Si Si Si Si Si Si Si Si Si Si H", "substrate_atoms": 72, "positions_from_the_learned_potential_A": [[-8.61, -1.68, 7.06], [-8.62, -5.46, 7.71], [-6.15, -3.52, 8.29], [-8.61, -8.15, 8.9], [-6.15, -0.55, 9.47], [-6.15, -6.19, 10.42], [-8.61, -2.9, 10.81], [-8.62, -8.44, 11.89], [-6.15, -0.97, 12.51], [-8.61, -5.52, 12.79], [-6.15, -3.88, 13.48], [-6.15, -7.48, 14.5], [-8.61, -1.63, 14.85], [-8.61, -5.23, 15.87], [-6.15, -3.59, 16.56], [-8.61, -8.15, 16.83], [-6.15, -0.68, 17.52], [-6.15, -6.19, 18.54], [-8.61, -2.93, 18.89], [-8.61, -8.44, 19.91], [-6.15, -0.97, 20.6], [-8.61, -5.52, 20.87], [-6.15, -3.88, 21.57], [-6.15, -7.48, 22.59], [-8.61, -1.63, 22.93], [-8.61, -5.23, 23.95], [-6.15, -3.59, 24.65], [-8.61, -8.15, 24.92], [-6.16, -0.72, 25.51], [-5.99, -6.42, 26.74], [-8.68, -2.78, 27.17], [-8.73, -8.53, 28.1], [-6.17, -1.01, 28.34], [-8.57, -5.62, 28.22], [-6.06, -2.92, 30.53], [-6.79, -6.75, 30.52], [-3.69, -1.68, 7.06], [-3.7, -5.46, 7.71], [-11.08, -3.52, 8.29], [-13.54, -8.15, 8.9], [-1.23, -0.55, 9.47], [-11.07, -6.19, 10.42], [-3.69, -2.9, 10.81], [-13.54, -8.44, 11.89], [-1.23, -0.97, 12.51], [-3.69, -5.52, 12.79], [-11.08, -3.88, 13.48], [-11.08, -7.48, 14.5], [-3.69, -1.63, 14.85], [-3.69, -5.23, 15.87], [-11.08, -3.59, 16.56], [-13.54, -8.15, 16.83], [-1.23, -0.68, 17.52], [-11.08, -6.19, 18.54], [-3.69, -2.93, 18.89], [-13.54, -8.44, 19.91], [-1.23, -0.97, 20.6], [-3.69, -5.52, 20.87], [-11.08, -3.88, 21.57], [-11.08, -7.48, 22.59], [-3.69, -1.63, 22.93], [-3.69, -5.23, 23.95], [-11.08, -3.59, 24.65], [-13.54, -8.15, 24.92], [-1.23, -0.67, 25.51], [-11.17, -6.4, 26.62], [-3.63, -2.93, 27.32], [-13.38, -8.81, 29.74], [-1.18, -0.69, 28.39], [-3.86, -5.53, 29.88], [-2.07, -1.68, 30.92], [-10.63, -5.44, 30.47], [-2.29, -1.82, 55.44], [-9.99, -1.36, 54.69], [-9.97, -1.37, 52.34], [-10.64, -3.51, 51.56], [-10.62, -3.5, 49.22], [-2.15, -1.75, 48.43], [-2.18, -1.77, 46.08], [-9.89, -1.32, 45.3], [-9.92, -1.33, 42.94], [-10.59, -3.49, 42.16], [-10.62, -3.5, 39.81], [-2.15, -1.75, 39.02], [-2.13, -1.76, 36.67], [-9.82, -1.28, 35.94], [-9.72, -1.28, 33.61], [-10.42, -3.41, 32.78], [-2.31, -1.83, 56.94], [-11.43, -5.73, 55.44], [-9.28, -5.27, 54.69], [-9.27, -5.27, 52.34], [-9.93, -7.42, 51.56], [-9.92, -7.41, 49.22], [-11.29, -5.66, 48.43], [-11.33, -5.67, 46.08], [-9.18, -5.22, 45.3], [-9.22, -5.24, 42.94], [-9.89, -7.39, 42.16], [-9.92, -7.41, 39.81], [-11.29, -5.66, 39.02], [-11.29, -5.66, 36.66], [-9.14, -5.21, 35.92], [-9.1, -5.22, 33.58], [-9.68, -7.38, 32.64], [-11.45, -5.74, 56.94], [-8.62, -3.13, 55.44], [-6.47, -2.67, 54.69], [-6.46, -2.67, 52.34], [-7.12, -4.82, 51.56], [-7.11, -4.81, 49.22], [-8.48, -3.05, 48.43], [-8.51, -3.07, 46.08], [-6.37, -2.62, 45.3], [-6.4, -2.64, 42.94], [-7.07, -4.79, 42.16], [-7.11, -4.81, 39.81], [-8.48, -3.05, 39.02], [-8.47, -3.06, 36.69], [-6.32, -2.56, 35.96], [-6.32, -2.52, 33.64], [-6.98, -4.66, 32.8], [-8.64, -3.13, 56.94], [-7.92, -7.03, 55.44], [-5.77, -6.57, 54.69], [-5.75, -6.58, 52.34], [-6.42, -8.72, 51.56], [-6.4, -8.71, 49.22], [-7.78, -6.96, 48.43], [-7.81, -6.98, 46.08], [-5.67, -6.52, 45.3], [-5.7, -6.54, 42.94], [-6.37, -8.69, 42.16], [-6.4, -8.71, 39.81], [-7.78, -6.96, 39.02], [-7.74, -6.95, 36.67], [-5.58, -6.48, 35.9], [-5.55, -6.43, 33.55], [-6.18, -8.65, 32.84], [-7.93, -7.04, 56.94], [-5.1, -4.43, 55.44], [-2.95, -3.97, 54.69], [-2.94, -3.97, 52.34], [-3.6, -6.12, 51.56], [-3.59, -6.11, 49.22], [-4.96, -4.35, 48.43], [-5.0, -4.37, 46.08], [-2.85, -3.92, 45.3], [-2.89, -3.94, 42.94], [-3.56, -6.09, 42.16], [-3.59, -6.11, 39.81], [-4.96, -4.35, 39.02], [-4.94, -4.33, 36.68], [-2.79, -3.91, 35.86], [-2.78, -3.88, 33.49], [-3.51, -5.95, 32.42], [-5.12, -4.43, 56.94], [-14.24, -8.33, 55.44], [-12.1, -7.88, 54.69], [-12.08, -7.88, 52.34], [-7.82, -0.91, 51.56], [-7.81, -0.9, 49.22], [-14.11, -8.26, 48.43], [-14.14, -8.28, 46.08], [-12.0, -7.83, 45.3], [-12.03, -7.85, 42.94], [-7.78, -0.88, 42.16], [-7.81, -0.9, 39.81], [-14.11, -8.26, 39.02], [-14.06, -8.24, 36.67], [-11.95, -7.77, 35.77], [-11.91, -7.76, 33.34], [-7.66, -0.85, 32.59], [-14.26, -8.34, 56.94], [-5.81, -0.52, 55.44], [-3.66, -0.06, 54.69], [-3.64, -0.07, 52.34], [-4.31, -2.21, 51.56], [-4.29, -2.2, 49.22], [-5.67, -0.45, 48.43], [-5.7, -0.47, 46.08], [-3.56, -0.01, 45.3], [-3.59, -0.03, 42.94], [-4.26, -2.18, 42.16], [-4.29, -2.2, 39.81], [-5.67, -0.45, 39.02], [-5.67, -0.4, 36.66], [-8.42, -9.1, 35.93], [-8.37, -9.09, 33.6], [-4.2, -2.11, 32.8], [-5.82, -0.53, 56.94]], "relaxed_positions_A": [[-8.61, -1.68, 7.06], [-8.62, -5.46, 7.71], [-6.15, -3.52, 8.29], [-8.61, -8.15, 8.9], [-6.15, -0.55, 9.47], [-6.15, -6.19, 10.42], [-8.61, -2.9, 10.81], [-8.62, -8.44, 11.89], [-6.15, -0.97, 12.51], [-8.61, -5.52, 12.79], [-6.15, -3.88, 13.48], [-6.15, -7.48, 14.5], [-8.61, -1.63, 14.85], [-8.61, -5.23, 15.87], [-6.15, -3.59, 16.56], [-8.61, -8.15, 16.83], [-6.15, -0.68, 17.52], [-6.15, -6.19, 18.54], [-8.61, -2.93, 18.89], [-8.61, -8.44, 19.91], [-6.15, -0.97, 20.6], [-8.61, -5.52, 20.87], [-6.15, -3.88, 21.57], [-6.15, -7.48, 22.59], [-8.61, -1.63, 22.93], [-8.61, -5.23, 23.95], [-6.15, -3.59, 24.65], [-8.61, -8.15, 24.92], [-6.16, -0.74, 25.51], [-5.85, -6.42, 26.82], [-8.73, -2.79, 27.18], [-8.78, -8.61, 28.1], [-6.19, -1.17, 28.33], [-8.59, -5.71, 28.09], [-6.03, -3.06, 30.49], [-6.78, -6.86, 30.47], [-3.69, -1.68, 7.06], [-3.7, -5.46, 7.71], [-11.08, -3.52, 8.29], [-13.54, -8.15, 8.9], [-1.23, -0.55, 9.47], [-11.07, -6.19, 10.42], [-3.69, -2.9, 10.81], [-13.54, -8.44, 11.89], [-1.23, -0.97, 12.51], [-3.69, -5.52, 12.79], [-11.08, -3.88, 13.48], [-11.08, -7.48, 14.5], [-3.69, -1.63, 14.85], [-3.69, -5.23, 15.87], [-11.08, -3.59, 16.56], [-13.54, -8.15, 16.83], [-1.23, -0.68, 17.52], [-11.08, -6.19, 18.54], [-3.69, -2.93, 18.89], [-13.54, -8.44, 19.91], [-1.23, -0.97, 20.6], [-3.69, -5.52, 20.87], [-11.08, -3.88, 21.57], [-11.08, -7.48, 22.59], [-3.69, -1.63, 22.93], [-3.69, -5.23, 23.95], [-11.08, -3.59, 24.65], [-13.54, -8.15, 24.92], [-1.24, -0.69, 25.54], [-11.27, -6.41, 26.63], [-3.59, -3.02, 27.35], [-13.31, -8.79, 29.74], [-1.15, -0.55, 28.44], [-3.87, -5.55, 29.77], [-2.0, -1.76, 30.9], [-10.62, -5.46, 30.41], [-2.26, -1.84, 55.35], [-9.95, -1.38, 54.6], [-9.94, -1.39, 52.25], [-10.6, -3.53, 51.47], [-10.59, -3.52, 49.13], [-2.12, -1.77, 48.34], [-2.15, -1.79, 45.99], [-9.85, -1.33, 45.21], [-9.89, -1.35, 42.85], [-10.56, -3.5, 42.07], [-10.59, -3.52, 39.72], [-2.12, -1.77, 38.93], [-2.11, -1.78, 36.57], [-9.79, -1.31, 35.85], [-9.68, -1.34, 33.5], [-10.39, -3.46, 32.72], [-2.27, -1.85, 56.85], [-11.4, -5.75, 55.35], [-9.25, -5.29, 54.6], [-9.24, -5.29, 52.25], [-9.9, -7.44, 51.47], [-9.89, -7.43, 49.13], [-11.26, -5.68, 48.34], [-11.29, -5.69, 45.99], [-9.15, -5.24, 45.21], [-9.18, -5.26, 42.85], [-9.85, -7.41, 42.07], [-9.89, -7.43, 39.72], [-11.26, -5.68, 38.93], [-11.27, -5.69, 36.58], [-9.12, -5.23, 35.84], [-9.1, -5.28, 33.5], [-9.67, -7.43, 32.55], [-11.41, -5.76, 56.85], [-8.59, -3.14, 55.35], [-6.44, -2.69, 54.6], [-6.42, -2.69, 52.25], [-7.09, -4.84, 51.47], [-7.07, -4.83, 49.13], [-8.45, -3.07, 48.34], [-8.48, -3.09, 45.99], [-6.34, -2.64, 45.21], [-6.37, -2.66, 42.85], [-7.04, -4.81, 42.07], [-7.07, -4.83, 39.72], [-8.45, -3.07, 38.93], [-8.45, -3.08, 36.6], [-6.3, -2.6, 35.86], [-6.32, -2.58, 33.52], [-6.98, -4.74, 32.73], [-8.6, -3.15, 56.85], [-7.88, -7.05, 55.35], [-5.73, -6.59, 54.6], [-5.72, -6.6, 52.25], [-6.38, -8.74, 51.47], [-6.37, -8.73, 49.13], [-7.74, -6.98, 48.34], [-7.78, -7.0, 45.99], [-5.63, -6.54, 45.21], [-5.67, -6.56, 42.85], [-6.34, -8.71, 42.07], [-6.37, -8.73, 39.72], [-7.74, -6.98, 38.93], [-7.72, -6.98, 36.58], [-5.56, -6.51, 35.82], [-5.52, -6.48, 33.46], [-6.14, -8.7, 32.83], [-7.9, -7.06, 56.85], [-5.07, -4.45, 55.35], [-2.92, -3.99, 54.6], [-2.91, -3.99, 52.25], [-3.57, -6.14, 51.47], [-3.56, -6.13, 49.13], [-4.93, -4.37, 48.34], [-4.96, -4.39, 45.99], [-2.82, -3.94, 45.21], [-2.85, -3.96, 42.85], [-3.52, -6.11, 42.07], [-3.56, -6.13, 39.72], [-4.93, -4.37, 38.93], [-4.91, -4.36, 36.59], [-2.77, -3.93, 35.78], [-2.75, -3.93, 33.42], [-3.48, -5.99, 32.35], [-5.09, -4.45, 56.85], [-14.21, -8.35, 55.35], [-12.06, -7.9, 54.6], [-12.05, -7.9, 52.25], [-7.79, -0.93, 51.47], [-7.78, -0.92, 49.13], [-14.07, -8.28, 48.34], [-14.1, -8.3, 45.99], [-11.96, -7.85, 45.21], [-12.0, -7.86, 42.85], [-7.74, -0.9, 42.07], [-7.78, -0.92, 39.72], [-14.07, -8.28, 38.93], [-14.04, -8.27, 36.58], [-11.93, -7.79, 35.68], [-11.9, -7.81, 33.25], [-7.62, -0.89, 32.5], [-14.23, -8.36, 56.85], [-5.77, -0.54, 55.35], [-3.62, -0.08, 54.6], [-3.61, -0.08, 52.25], [-4.27, -2.23, 51.47], [-4.26, -2.22, 49.13], [-5.63, -0.47, 48.34], [-5.67, -0.49, 45.99], [-3.52, -0.03, 45.21], [-3.56, -0.05, 42.85], [-4.23, -2.2, 42.07], [-4.26, -2.22, 39.72], [-5.63, -0.47, 38.93], [-5.65, -0.42, 36.55], [-8.39, -9.13, 35.82], [-8.36, -9.14, 33.46], [-4.17, -2.17, 32.75], [-5.79, -0.55, 56.85]], "largest_force_eV_per_A": 0.134}, "spins_of_the_dangling_bonds": ["from a start with opposed spins, and in our DFT code's spheres, the 7 atoms with dangling bonds on Si's joining face keep 0.22 to 0.23 µB, of both signs, when it's bare, and 0.00 to 0.02 µB in the joined cell", "spin on the dangling bonds of its joining face lowers Si's bare slab by 0.20 J/m², once it's relaxed again", "starting the dangling bonds with spin lowers the joined cell by 0.01 J/m²"], "notes_on_the_results": {"warnings": ["Alone, the slab of Si isn't fully reconstructed, and only its spins keep states out of the depths of its gap. Its bare levels, the dipole and the work may therefore be far from a real surface's, and so may the line-up where the crystals hardly bond.", "The joined cell has next to no gap in r²SCAN, so the offsets depend on how the states there are filled.", "The joined cell has rearranged, moving an atom of Ca in SrCaGe by 2.6 Å, and another search could end elsewhere.", "The crystals have begun to react or mix, and the values include that. These atoms have lost at least half of their shortest bonds to their own crystal, and are bonded to the other: 1 Ca of SrCaGe (from Ge to Si).", "The dangling bonds' spins were started only in the collinear ways that the method names, on structures that were found without them. r²SCAN often favours magnetism too much, and the real face may have none."]}, "run_times": ["structure search with the learned potential PET-MAD and D3 (191 atoms): 582 s on 16 vCPUs (AMD EPYC).", "r²SCAN+rVV10 potentials and edges of a bulk crystal in our DFT code, 2 runs (2 to 12 atoms): 5 to 16 s each on 16 vCPUs (AMD EPYC, Intel Xeon).", "HSE06 band edges of a bulk crystal in our DFT code, 2 runs (2 to 12 atoms): 6 to 9 s each on 16 vCPUs (AMD EPYC, Intel Xeon).", "r²SCAN+rVV10 relaxation of a slab in our DFT code, 3 runs (72 to 191 atoms): 54 to 385 s each on 16 vCPUs (AMD EPYC, Intel Xeon).", "r²SCAN+rVV10 single point of a slab in our DFT code, 3 runs (72 to 191 atoms): 42 to 243 s each on 16 vCPUs (AMD EPYC, Intel Xeon).", "r²SCAN+rVV10 single point of a slab, from further starts of its spins, in our DFT code, 3 runs (119 atoms): 99 to 138 s each on 16 vCPUs (AMD EPYC, Intel Xeon).", "r²SCAN+rVV10 relaxation of a slab, from further starts of its spins, in our DFT code (119 atoms): 516 s on 16 vCPUs (Intel Xeon).", "r²SCAN+rVV10 single point of a slab, from further starts of its spins, in our DFT code (191 atoms): 403 s on 60 vCPUs (AMD EPYC).", "HSE06 band edges of SrCaGe, at listed points and over the zone, in our DFT code (12 atoms): 17 s on 16 vCPUs (AMD EPYC).", "HSE06 band edges of Si, at listed points and over the zone, in our DFT code (2 atoms): 7 s on 16 vCPUs (AMD EPYC)."]}